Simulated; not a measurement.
{"material": "Zn", "structure_type": "space group P6_3/mmc", "space_group": "P6_3/mmc (194)", "method": "Plane-wave PAW DFT, on a perfect, fully ordered crystal. r²SCAN, PBEsol and RPBE each relaxed it at 0 K within its space group, and searched its primitive cell for a lower electronic or magnetic state. Each keeps its own lattice. The main method is r²SCAN, whose lattice and moments any further method takes, with no such search. Spin–orbit coupling is left out unless it's named. The values are thermal means at 295 K over the interpolated bands' Fermi surface, of both spins. ρλ is the resistivity times the mean free path if every state has the same path, and at equal specularity and reflection a lower one usually means that walls and grain boundaries cost less. Its mean is that of the mean conductivity. The ballistic conductance is per area of the named plane. Sheets are counted in the double-zone scheme where the space group sticks bands together. These values have no lab check of their own.", "conventional_cell_by_method": {"r²SCAN": {"a_A": 2.6079, "c_A": 4.9065}, "PBEsol": {"a_A": 2.6103, "c_A": 4.7972}, "RPBE": {"a_A": 2.6749, "c_A": 5.1679}}, "primitive_cell_in_r²SCAN": {"vectors_A": [[2.6079, 0.0, 0.0], [-1.304, 2.2585, 0.0], [0.0, 0.0, 4.9065]], "fractional_sites": [["Zn", 0.3333, 0.6667, 0.25], ["Zn", 0.6667, 0.3333, 0.75]]}, "by_method": {"r²SCAN": {"rho_lambda_1e-16_ohm_m2": {"along a": 10.4, "along c": 7.98, "mean": 9.45}, "ballistic_conductance_1e15_S_m2": {"(0001)": 0.836, "(10-10)": 0.709, "(11-20)": 0.758, "(10-11)": 0.766, "mean over all planes": 0.794}, "area_of_both_spins_per_A2": 32.4, "mean_speed_1e5_m_s": 16.4, "states_per_eV_and_atom": 0.187}, "PBEsol": {"rho_lambda_1e-16_ohm_m2": {"along a": 10.3, "along c": 7.44, "mean": 9.13}, "ballistic_conductance_1e15_S_m2": {"(0001)": 0.882, "(10-10)": 0.724, "(11-20)": 0.772, "(10-11)": 0.791, "mean over all planes": 0.822}, "area_of_both_spins_per_A2": 33.5, "mean_speed_1e5_m_s": 16.0, "states_per_eV_and_atom": 0.196}, "RPBE": {"rho_lambda_1e-16_ohm_m2": {"along a": 9.94, "along c": 9.02, "mean": 9.61}, "ballistic_conductance_1e15_S_m2": {"(0001)": 0.772, "(10-10)": 0.722, "(11-20)": 0.776, "(10-11)": 0.765, "mean over all planes": 0.78}, "area_of_both_spins_per_A2": 31.8, "mean_speed_1e5_m_s": 15.6, "states_per_eV_and_atom": 0.214}, "r²SCAN with spin–orbit coupling": {"rho_lambda_1e-16_ohm_m2": {"along a": 10.4, "along c": 7.97, "mean": 9.44}, "ballistic_conductance_1e15_S_m2": {"(0001)": 0.837, "(10-10)": 0.709, "(11-20)": 0.758, "(10-11)": 0.767, "mean over all planes": 0.794}, "area_of_both_spins_per_A2": 32.4, "mean_speed_1e5_m_s": 16.4, "states_per_eV_and_atom": 0.188}, "LAK": {"rho_lambda_1e-16_ohm_m2": {"along a": 10.9, "along c": 8.11, "mean": 9.8}, "ballistic_conductance_1e15_S_m2": {"(0001)": 0.818, "(10-10)": 0.68, "(11-20)": 0.723, "(10-11)": 0.736, "mean over all planes": 0.766}, "area_of_both_spins_per_A2": 31.2, "mean_speed_1e5_m_s": 16.2, "states_per_eV_and_atom": 0.183}, "TASK": {"rho_lambda_1e-16_ohm_m2": {"along a": 10.7, "along c": 8.08, "mean": 9.65}, "ballistic_conductance_1e15_S_m2": {"(0001)": 0.823, "(10-10)": 0.692, "(11-20)": 0.738, "(10-11)": 0.749, "mean over all planes": 0.777}, "area_of_both_spins_per_A2": 31.7, "mean_speed_1e5_m_s": 17.2, "states_per_eV_and_atom": 0.174}, "HSE06": {"rho_lambda_1e-16_ohm_m2": {"along a": 10.5, "along c": 7.82, "mean": 9.45}, "ballistic_conductance_1e15_S_m2": {"(0001)": 0.848, "(10-10)": 0.705, "(11-20)": 0.752, "(10-11)": 0.764, "mean over all planes": 0.794}, "area_of_both_spins_per_A2": 32.4, "mean_speed_1e5_m_s": 17.7, "states_per_eV_and_atom": 0.175}}, "mean_rho_lambda": {"range_across_methods_as_percent_of_their_mean": 7.0, "over_copper's_in_the_same_functional": {"r²SCAN": 1.44, "PBEsol": 1.4, "RPBE": 1.39, "r²SCAN with spin–orbit coupling": 1.43, "LAK": 1.49, "TASK": 1.47, "HSE06": 1.44}}, "sheets_in_r²SCAN_at_0_K_with_at_least_1_percent_of_the_area": [{"copies": 1, "form": "closed, around electrons", "percent_of_the_area": 35.0, "mean_speed_1e5_m_s": 18.7}, {"copies": 2, "form": "open", "percent_of_the_area": 65.0, "mean_speed_1e5_m_s": 15.1}], "percent_of_the_projected_states_within_0.1_eV_of_the_Fermi_level_in_r²SCAN": {"Zn s": 22, "Zn p": 76, "Zn d": 2}, "run_times": ["r²SCAN relaxation of the crystal, with a search for lower electronic states, in the DFT code (2 atoms): 45 s on 32 vCPUs (Intel Xeon).", "PBEsol relaxation of the crystal, with a search for lower electronic states, in the DFT code (2 atoms): 21 s on 32 vCPUs (Intel Xeon).", "RPBE relaxation of the crystal, with a search for lower electronic states, in the DFT code (2 atoms): 18 s on 32 vCPUs (Intel Xeon).", "r²SCAN Fermi surface, in the DFT code (2 atoms): 10 s on 16 vCPUs (Intel Xeon Platinum 8488C).", "PBEsol Fermi surface, in the DFT code (2 atoms): 4 s on 16 vCPUs (AMD EPYC 9R45).", "RPBE Fermi surface, in the DFT code (2 atoms): 15 s on 16 vCPUs (Intel Xeon).", "r²SCAN with spin–orbit coupling Fermi surface, in the DFT code (2 atoms): 13 s on 16 vCPUs (Intel Xeon Platinum 8488C).", "LAK Fermi surface, in the DFT code (2 atoms): 7 s on 16 vCPUs (Intel Xeon 6975P-C).", "TASK Fermi surface, in the DFT code (2 atoms): 5 s on 16 vCPUs (AMD EPYC 9R45).", "HSE06 Fermi surface, in the DFT code (2 atoms): 14 s on 16 vCPUs (Intel Xeon Platinum 8488C)."]}